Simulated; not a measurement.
{"formula": "LaRh3In2", "space_group": "P6/mmm", "property": "plasma frequency and Fermi velocity", "method": {"name": "r²SCAN", "program": "The DFT code and BoltzTraP2 26.3.1", "known_error": "In our tests on 28 metals, its plasma frequencies missed the measured ones by 13% in the median and were mostly too high, most of all in the magnets Fe and FeSn, at 1.7 and 2.6 times the measured."}, "notes": ["BoltzTraP2 interpolated the bands from 2244 irreducible k-points. The sums over the Fermi surface are at 300 K, without spin–orbit coupling. The plasma frequency is Drude's, unscreened. All electrons are taken to have one mean free path λ, which isn't calculated. Correlations that make electrons heavier are left out."], "caution": "The crystal's structure or ground state is in some doubt; see the notes after the results.", "values": {"plasma_frequency_eV": 4.78, "rms_fermi_velocity_1e5_m_per_s": 5.6, "resistivity_times_mean_free_path_1e-16_ohm_m2": 13.4, "lowest_plasma_frequency_eV": 3.66, "highest_plasma_frequency_eV": 6.46, "resistivity_times_mean_free_path_along_best_axis_1e-16_ohm_m2": 7.83, "resistivity_times_mean_free_path_along_worst_axis_1e-16_ohm_m2": 20.7}, "structure": {"cell": {"a": 5.747, "c": 4.345}, "sites": [["La", "1a", 0, 0, 0], ["Rh", "3f", 0.5, 0, 0], ["In", "2d", "1/3", "2/3", 0.5]], "relaxed_in": "r²SCAN", "starting_structure": "a guess, made by putting other elements into another crystal's structure, and relaxing or resizing it with learned potentials"}, "ground_state": {"method": "r²SCAN", "program": "dft", "energy_above_hull_meV_per_atom": 0, "magnetic_order": "none"}, "notes_on_the_results": {"notes": ["The plasma frequency is 3.66 eV in the ab plane and 6.46 along c, with a root mean square of 4.78. On their own k-mesh, these sums have 0.58 states per eV and atom at the Fermi level.", "The resistivity times λ is 20.7 × 10⁻¹⁶ Ω m² in the ab plane and 7.83 along c, with a harmonic mean of 13.4.", "The remaining notes are on the crystal's structure and ground state.", "Learned potentials relaxed some other structures of this formula and put them higher, and DFT didn't calculate them, so one may still be lower."]}, "run_times": {"this_property": ["r²SCAN single point with band energies, 2 runs (6 atoms, 441 k-points): 10 s (bands at 60 k-points) and 13 s (bands at 152 k-points) on 4 vCPUs (AMD EPYC).", "r²SCAN single point with band energies, 8 runs (6 atoms, 441 k-points): from 6 s (bands at 320 k-points) to 16 s (bands at 1,122 k-points) on 16 vCPUs (AMD EPYC), summing to 87 s.", "BoltzTraP2, band interpolation and Boltzmann transport, 5 runs (6 atoms, 4 bands): from 5 s (60 irreducible k-points) to 42 s (2,244 irreducible k-points) on 4 vCPUs (Intel Xeon), summing to 72 s.", "Together these used 30 vCPU-minutes."]}}